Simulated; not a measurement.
{"formula": "EuAg3P2S8", "space_group": "C2/c", "property": "magnetic ground state among collinear orders", "method": {"name": "r²SCAN", "program": "dft", "known_error": "On compounds whose moments are Eu's in our tests, it told rightly whether a magnet has a net moment or is an antiferromagnet in 40 of 65, gave a net moment to 25 of the 51 antiferromagnets, and gave moments to all 6 that have no magnetic order. Its competing phases and elements may have used any of our builds. Put on one zero, their energies agreed within 0.13 meV per atom in nine of ten, but about one magnetic run in fifty ended in another state."}, "notes": ["The moments are spins alone, and a site's is that within a sphere whose radius is about 0.4 of its atom's shortest bond.", "A label such as Ag1 counts that element's sites, in the structure's order.", "The polarisation is averaged over about 0.1 eV.", "r²SCAN can make the volume of a compound of divalent Eu 5% too small.", "r²SCAN can choose the wrong magnetic order in a metal."], "caution": "Some of these results are doubtful; see the notes after them.", "structure": {"cell": {"a": 16.925, "b": 9.411, "c": 9.568, "beta": 123.32}, "sites": [["Ag", "4e", 0, 0.072, 0.25], ["Ag", "8f", 0.1487, 0.1094, 0.7649], ["Eu", "4e", 0, 0.4637, 0.25], ["P", "8f", 0.0995, 0.2527, 0.0673], ["S", "8f", 0.0407, 0.315, 0.5784], ["S", "8f", 0.1261, 0.0518, 0.0168], ["S", "8f", 0.138, 0.2489, 0.31], ["S", "8f", 0.1725, 0.4013, 0.0282]], "relaxed_in": "r²SCAN", "starting_structure": "a guess, made by putting other elements into another crystal's structure, and relaxing or resizing it with learned potentials"}, "values": {"magnetic_order": "ferromagnetic", "kind_of_order_is_decided_in_this_method": false, "net_moment_μB_per_formula_unit": 6.08, "magnetisation_T": 0.22, "site_moments_μB": {"Ag1": -0.04, "Ag2": -0.03, "Eu": 6.49, "S3": -0.04, "S4": -0.03}, "spin_polarisation_at_fermi_level_percent": 55, "list_of_orders": [{"order": "parallel spins", "energy_meV_per_magnetic_atom": 0}, {"order": "spins opposed in none of the Eu–Eu pairs at 4.83 Å and half at 8.14 Å", "energy_meV_per_magnetic_atom": 1.3}, {"order": "spins opposed in none of the Eu–Eu pairs at 4.83 Å and all at 8.14 Å", "energy_meV_per_magnetic_atom": 1.6}, {"order": "spins opposed in all of the Eu–Eu pairs at 4.83 Å and all at 8.14 Å", "energy_meV_per_magnetic_atom": 1.7}]}, "ground_state": {"method": "r²SCAN", "program": "dft", "energy_above_hull_meV_per_atom": 2}, "notes_on_the_results": {"notes": ["By their coarse meshes of k-points, the list's energies can be several meV off.", "The magnetic order is undecided, since the lowest states are too close to rank with confidence. One of them has opposed spins and no net moment, and the values are for another.", "This is the lowest state found from nine collinear starts. The list's distances and energies, per Eu, are from rougher runs with fewer k-points, on the structure relaxed from parallel spins. With the full k-points, and relaxed only where that promised a gain, the best other state lies 1.2 meV per Eu higher. The list leaves out further states, from +2.5 up.", "The ground state's Fermi level lies about 0.2 eV below a gap of about 2.3 eV, with 2 holes between them for every 28 atoms. The minority spin has a gap of 2.62 eV, with the Fermi level within 0.05 eV of its lower edge. r²SCAN puts europium's filled 4f states too high, which often closes a gap, and then makes its magnetic order and spin polarisation unreliable. In that functional the crystal's electrons nearly fill whole bands, so the real one may well be a semiconductor."]}}